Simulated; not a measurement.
{"property": "how strain changes a hop's barrier", "host": "α-Al2O3", "formula": "Al2O3", "defect": "an interstitial Fe", "symbol": "Fe_i", "charges": [2], "method": "Plane-wave PAW DFT, as the runs below name it.", "no_result": "The saddle search didn't converge in 20 steps: the largest force is 4.54e+00 eV/Å against 2.5e-02, and the estimated curvature -3.977 eV/Å².", "run_times": ["r²SCAN relaxation and search for lower states of the perfect supercell, in the DFT code (190 atoms): 118 s on 8 vCPUs (AMD EPYC).", "r²SCAN relaxation and search for lower states, in the DFT code (191 atoms): 1,134 s on 8 vCPUs (AMD EPYC).", "r²SCAN relaxations and searches for lower states under strain of the perfect supercell, in the DFT code, 3 runs (190 atoms): 199 to 291 s each on 8 vCPUs (AMD EPYC).", "r²SCAN relaxations and searches for lower states under strain, in the DFT code (191 atoms): 5,619 s on 8 vCPUs (AMD EPYC 9755).", "r²SCAN saddle search and search for lower states, in the DFT code, 2 runs (191 atoms): 8,302 to 10,634 s each on 8 vCPUs (Intel Xeon)."]}